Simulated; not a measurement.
{"formula": "Sc2GaN", "space_group": "R-3m", "property": "Bader charges", "method": {"name": "r²SCAN, with Bader's analysis of the density", "program": "our DFT code", "known_error": "In our tests on over 100 crystals, our DFT code's and VASP's mean charges of an element differed by 0.01 e in the median, and by about 0.3 e at most, in perchlorates, where our DFT code's match a calculation with all the electrons."}, "notes": ["A Bader charge is not an oxidation state: in a salt it's usually smaller, and in an alloy it also counts how the atoms share the space.", "Our own script averages the atoms' charges, and gives any maximum of the density on a bond between two like atoms of a non-metal or metalloid to those atoms.", "Electrons between the atoms, as in an electride, count as an atom's unless the density has a maximum there."], "values": {"mean_charges_e": {"Sc": 1.63, "Ga": -1.28, "N": -1.97}, "mean_basin_volumes_Å3": {"Sc": 10.5, "Ga": 26.9, "N": 14.6}}, "structure": {"cell": {"a": 3.225, "c": 20.847}, "sites": [["Sc", "6c", 0, 0, 0.2258], ["Ga", "3a", 0, 0, 0], ["N", "3b", 0, 0, 0.5]], "relaxed_in": "r²SCAN", "starting_structure": "a guess, made by putting other elements into a known structure and scaling its cell"}, "ground_state": {"method": "r²SCAN", "program": "our DFT code", "energy_above_hull_meV_per_atom": 86, "magnetic_order": "none"}, "run_times": {"this_property": ["Our DFT code, r²SCAN single point with Bader charges (4 atoms, 4,096 k-points): 11 s on 4 vCPUs (AMD EPYC)."]}}